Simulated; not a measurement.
{"formula": "YAgS2", "space_group": "Pnma", "property": "surface energy and band edges", "of": {"face": "(1 0 1)", "termination": "Ag, with S at 0.44 Å, Ag at 0.86 Å and S at 1.45 Å beneath it as cut"}, "method": {"name": "r²SCAN on a slab", "program": "dft"}, "notes": ["The cut parts a slightly buckled plane of atoms, and a face that ends in the whole plane can have very different values.", "The slab is bare and stoichiometric. A learned potential (PET-OMat) chose its cut and starting positions, from which r²SCAN relaxed it.", "The remaining notes are on the crystal's structure and ground state.", "r²SCAN puts Cu's and Ag's filled d levels too high, so such a compound's gap is typically 0.6 to 1.1 eV too narrow, and can close."], "caution": "Some of these results are doubtful; see the notes after them.", "structure": {"cell": {"a": 13.459, "b": 4.059, "c": 6.684}, "sites": [["Ag", "4c", 0.0718, 0.25, 0.0792], ["Y", "4c", 0.363, 0.25, 0.0108], ["S", "4c", 0.0369, 0.25, 0.713], ["S", "4c", 0.2205, 0.25, 0.301]], "relaxed_in": "r²SCAN", "starting_structure": "a guess, made by putting other elements into another crystal's structure, and relaxing or resizing it with learned potentials", "slab": {"atoms": 32, "thickness_A": 12.0, "surface_cell": {"a": 4.06, "b": 15.03, "gamma": 90.0}}}, "values": {"surface_energy_J_per_m2": null, "ionisation_energy_eV": null, "electron_affinity_eV": null}, "ground_state": {"method": "r²SCAN", "program": "dft", "energy_above_hull_meV_per_atom": 0, "magnetic_order": "none"}, "notes_on_the_results": {"notes": ["More than 3.5 Å below the face, neighbouring atoms move 0.8 Å against each other as the slab relaxes, so it may no longer be a piece of this crystal. So its figures are unreliable, and none is given as a value.", "The cut breaks 6.6 Ag–S (2.49 Å) and 3.3 Y–S (2.73 Å) bonds per nm², besides 6.6 Ag–Ag (3.00 Å) contacts, for the two new faces together."], "on_the_method": {"known_error": "None applies, since it gives no value."}}, "run_times": {"this_property": ["The learned potential PET-OMat, first guess at the structure, which DFT may not use (16 atoms): 13 s on 4 vCPUs (AMD EPYC).", "The learned potential PET-OMat, screening and relaxations of candidate slabs, 3 runs (at most 128 atoms): from 51 s (1 face) to 6.8 min (13 faces) on 16 vCPUs, summing to 9.0 min.", "r²SCAN relaxation in a fixed cell (16 atoms, 12 k-points, cell with vacuum, 8 steps): 55 s on 4 vCPUs (Intel Xeon).", "r²SCAN relaxation in a fixed cell, 5 runs (cell with vacuum): from 14 s (16 atoms, 12 k-points, 6 steps) to 69 s (32 atoms, 8 k-points, 12 steps) on 16 vCPUs (Intel Xeon), summing to 3.5 min.", "r²SCAN single point, 9 runs: from 12 s (16 atoms, 6 k-points, cell with vacuum) to 81 s (32 atoms, 10 k-points, cell with vacuum) on 4 vCPUs (Intel Xeon), summing to 4.6 min.", "r²SCAN single point, 2 runs (32 atoms, cell with vacuum): 17 s (10 k-points) and 19 s (15 k-points) on 16 vCPUs (Intel Xeon).", "r²SCAN single point with band energies, 2 runs (32 atoms, 15 k-points, bands at 26 k-points, cell with vacuum): 41 to 49 s each on 16 vCPUs (Intel Xeon).", "r²SCAN single point with band energies, 2 runs (16 atoms, bands at 1 k-point): 11 s (24 k-points) and 16 s (30 k-points) on 4 vCPUs (Intel Xeon).", "HSE06 single point with band energies (16 atoms, 24 k-points, bands at 3 k-points): 23 s on 16 vCPUs (Intel Xeon).", "HSE06 single point, 2 runs (16 atoms, 6 k-points, cell with vacuum): 16 to 21 s each on 16 vCPUs (Intel Xeon).", "Together these used 4.6 vCPU-hours.", "These runs were for 4 cuts of its faces together."]}}